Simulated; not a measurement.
{"property": "wetting of a surface by a metal: the energies of its first pseudomorphic layers", "metal": "Mo", "substrate": "Ir(111)", "series": ["Whole layers on Ir(111), by the metal", "Whole layers of Mo, by the substrate"], "slab": "The slab was cut from the bulk crystal, and its lowest 2 atoms are held. Its cell has 8 atoms.", "method": "Plane-wave PAW DFT, with a dipole correction, a 18×18 k-mesh and 0.15 eV of Gaussian smearing, from which the energies are extrapolated to none. r²SCAN+rVV10 (cutoff 570 eV) chose the structures. PBEsol (420 eV), rev-vdW-DF2 (420 eV) and RPBE (420 eV) relaxed those again wherever they give a value, with no wider search. Each of these has its own lattice constant. In the DFT code each final energy had a search for lower electronic states with collinear spins, which doesn't try every magnetic order. There is no spin–orbit, zero-point or thermal term, and no vibrations were calculated. The free atom is in each method's lowest state, which needn't be the real atom's.", "search": "Each layer has one atom in the face's smallest cell. It was relaxed from each deep hollow of the best stack so far. The stacks of two and three were also built whole on the clean slab, with each layer in either of its two deepest places, and relaxed. Each method then relaxed the best again from a shifted start with no symmetry, while the other places may be saddles. The buried layer began as the first, with its atom and the substrate's top one swapped. The face's smallest cell allows nothing with a longer period, such as a slightly denser or looser layer, a dislocation, a ripple, or an alloy or antiferromagnetic order within a layer, any of which could lie lower. The clean face is unreconstructed too, which favours wetting where the real one reconstructs.", "definitions": "A layer's energy is the best stack's with it less the best without it, for each atom, over the unstrained bulk metal. If the first is negative, a whole layer is lower than large islands on this bare surface, so the metal wets it in equilibrium. If it's positive, this pseudomorphic layer alone doesn't wet.", "known_errors": "This method missed our own mark against measurements. In r²SCAN+rVV10 the first layer's sign gave the observed growth in 29 of 35 pairs, and wrongly said 'wets' in 1 and 'does not wet' in 5, while guessing that metals alone are wetted gets 29. Most of the latter misses are cobalt's. Real growth needn't be in equilibrium, and no nitride or carbide was among those pairs. On twelve of their own faces, metals' layers, which should be zero, were within 0.04 eV of it (about 1% of their cohesive energies). The smallest cell can hold a layer that isn't stable. ", "layers'_energies_over_the_bulk_metal_eV": {"layer 1": {"r²SCAN+rVV10": 0.0, "PBEsol": -0.01, "rev-vdW-DF2": 0.0, "RPBE": 0.05}, "layer 2": {"r²SCAN+rVV10": 0.34, "PBEsol": 0.3, "rev-vdW-DF2": 0.28, "RPBE": 0.29}, "layer 3": {"r²SCAN+rVV10": 0.4, "PBEsol": 0.37, "rev-vdW-DF2": 0.35, "RPBE": 0.35}}, "agreement_on_the_sign": {"layer 1": "too close to tell, as a value is within 0.04 eV of zero", "layer 2": "all 4 methods agree", "layer 3": "all 4 methods agree"}, "first_layer's_change_of_the_surface_energy_J_per_m2": {"r²SCAN+rVV10": -0.01, "PBEsol": -0.02, "rev-vdW-DF2": -0.01, "RPBE": 0.12}, "first_layer's_binding_against_free_atoms_eV": {"r²SCAN+rVV10": 5.99, "PBEsol": 7.13, "rev-vdW-DF2": 6.76, "RPBE": 5.6}, "first_layer_buried_under_the_substrate's_top_layer_over_lying_on_it_eV": {"r²SCAN+rVV10": -0.89, "PBEsol": -0.87, "rev-vdW-DF2": -0.88, "RPBE": -0.9}, "free_atom's_unpaired_electrons": {"r²SCAN+rVV10": 6.0, "PBEsol": 6.0, "rev-vdW-DF2": 6.0, "RPBE": 6.0}, "bulk_metal_cohesive_energy_eV": {"r²SCAN+rVV10": 5.99, "PBEsol": 7.12, "rev-vdW-DF2": 6.76, "RPBE": 5.65}, "in_r²SCAN+rVV10": {"surface_cell_ang": [[2.711, 0.0], [1.356, 2.348]], "bulk_metal": "bcc, with a = 3.143 Å", "principal_strains_of_the_layers_percent": {"against its own bcc (110)": [5.6, -13.8], "against fcc (111) at the same volume per atom": [-3.2, -3.2]}, "clean_slab": {"work_function_eV": 5.63}, "with 1 layer": {"neighbours_beneath_from_the_first_layer_up": ["3 Ir at 2.65 Å, and straight above Ir at a depth of 4.42 Å"], "top_layer's_other_places_over_this_one_eV": {"3 Ir at 2.66 Å, and straight above Ir at a depth of 6.66 Å": 0.09}, "bader_charges_from_the_first_layer_up_e": [0.34], "Hirshfeld_moments_from_the_first_layer_up_muB": [0.0], "top_layer's_d_band_centre_within_-10_to_8_eV_of_the_Fermi_level_eV": -0.18, "work_function_eV": 5.42, "atoms_ang": ["Ir 1.356 0.783 2.000", "Ir 2.711 1.565 4.214", "Ir 0.002 0.001 6.408", "Ir 1.359 0.785 8.630", "Ir 2.716 1.568 10.844", "Ir 0.006 0.004 13.055", "Ir 1.363 0.787 15.260", "Ir 2.719 1.570 17.541", "Mo 5.431 3.136 19.682"]}, "with 2 layers": {"neighbours_beneath_from_the_first_layer_up": ["1 Ir at 2.68 Å and 2 Ir at 2.70 Å, and straight above Ir at a depth of 4.44 Å", "1 Mo at 2.67 Å, 1 Mo at 2.98 Å and 1 Mo at 2.99 Å"], "bader_charges_from_the_first_layer_up_e": [0.41, -0.06], "Hirshfeld_moments_from_the_first_layer_up_muB": [0.0, 0.0], "top_layer's_d_band_centre_within_-10_to_8_eV_of_the_Fermi_level_eV": 0.0, "work_function_eV": 5.23, "atoms_ang": ["Ir 1.356 0.783 2.000", "Ir 2.711 1.565 4.214", "Ir -0.001 0.000 6.408", "Ir 1.354 0.782 8.630", "Ir 2.708 1.564 10.844", "Ir -0.003 -0.004 13.054", "Ir 1.351 0.782 15.269", "Ir 2.706 1.558 17.522", "Mo 5.417 3.105 19.712", "Mo 6.783 4.272 22.105"]}, "with 3 layers": {"neighbours_beneath_from_the_first_layer_up": ["1 Ir at 2.67 Å, 1 Ir at 2.69 Å and 1 Ir at 2.70 Å, and straight above Ir at a depth of 4.44 Å", "1 Mo at 2.78 Å, 1 Mo at 2.87 Å and 1 Mo at 3.15 Å", "1 Mo at 2.58 Å and 1 Mo at 2.88 Å"], "top_layer's_other_places_over_this_one_eV": {"1 Mo at 2.61 Å and 1 Mo at 2.83 Å": 0.01}, "bader_charges_from_the_first_layer_up_e": [0.37, 0.04, -0.05], "Hirshfeld_moments_from_the_first_layer_up_muB": [0.0, 0.0, 0.0], "top_layer's_d_band_centre_within_-10_to_8_eV_of_the_Fermi_level_eV": 0.01, "work_function_eV": 5.23, "atoms_ang": ["Ir 1.356 0.783 2.000", "Ir 2.711 1.565 4.214", "Ir 0.001 0.000 6.408", "Ir 1.357 0.784 8.630", "Ir 2.712 1.566 10.844", "Ir 0.002 0.001 13.054", "Ir 1.360 0.787 15.266", "Ir 2.708 1.559 17.527", "Mo 5.409 3.105 19.708", "Mo 7.076 4.177 22.160", "Mo 10.089 6.288 24.508"]}, "with the buried layer": {"top_atoms_ang": ["Ir 0.003 0.002 13.041", "Ir 1.359 0.785 15.332", "Mo 2.715 1.568 17.551", "Ir 5.426 3.133 19.666"]}}, "run_times": ["r²SCAN+rVV10 relaxation of a bulk metal in the DFT code, 2 runs (1 atoms): 11 to 12 s each on 8 vCPUs (AMD EPYC).", "r²SCAN+rVV10 relaxation of a clean slab (8 atoms): 131 s on 16 vCPUs (AMD EPYC).", "r²SCAN+rVV10 relaxation of whole layers, with the search for lower states, in the DFT code, 22 runs (9 to 11 atoms): 215 to 2,202 s each on 8 vCPUs (AMD EPYC, AMD EPYC 9755, Intel Xeon).", "r²SCAN+rVV10 relaxation of whole layers from a shifted start, with no symmetry, in the DFT code, 8 runs (9 to 11 atoms): 58 to 276 s each on 8 vCPUs (AMD EPYC, AMD EPYC 9755).", "PBEsol relaxation of a bulk metal in the DFT code, 2 runs (1 atoms): 7 to 8 s each on 8 vCPUs (AMD EPYC).", "PBEsol relaxation of a clean slab (8 atoms): 6 s on 16 vCPUs (AMD EPYC).", "PBEsol relaxation of whole layers, with the search for lower states, in the DFT code, 4 runs (9 to 11 atoms): 73 to 154 s each on 8 vCPUs (AMD EPYC).", "PBEsol relaxation of whole layers from a shifted start, with no symmetry, in the DFT code, 4 runs (9 to 11 atoms): 31 to 80 s each on 8 vCPUs (AMD EPYC).", "rev-vdW-DF2 relaxation of a bulk metal in the DFT code, 2 runs (1 atoms): 7 s each on 8 vCPUs (AMD EPYC).", "rev-vdW-DF2 relaxation of a clean slab (8 atoms): 7 s on 16 vCPUs (AMD EPYC).", "rev-vdW-DF2 relaxation of whole layers, with the search for lower states, in the DFT code, 4 runs (9 to 11 atoms): 94 to 165 s each on 8 vCPUs (AMD EPYC).", "rev-vdW-DF2 relaxation of whole layers from a shifted start, with no symmetry, in the DFT code, 4 runs (9 to 11 atoms): 34 to 93 s each on 8 vCPUs (AMD EPYC).", "RPBE relaxation of a bulk metal in the DFT code, 2 runs (1 atoms): 7 to 9 s each on 8 vCPUs (AMD EPYC).", "RPBE relaxation of a clean slab (8 atoms): 6 s on 16 vCPUs (AMD EPYC).", "RPBE relaxation of whole layers, with the search for lower states, in the DFT code, 4 runs (9 to 11 atoms): 85 to 143 s each on 8 vCPUs (AMD EPYC).", "RPBE relaxation of whole layers from a shifted start, with no symmetry, in the DFT code, 4 runs (9 to 11 atoms): 40 to 75 s each on 8 vCPUs (AMD EPYC).", "r²SCAN+rVV10 single point of a clean slab, with the search for lower states, in the DFT code (8 atoms): 125 s on 16 vCPUs (AMD EPYC).", "r²SCAN+rVV10 states of a free atom in the DFT code (1 atoms): 34 s on 8 vCPUs (AMD EPYC).", "PBEsol single point of a clean slab, with the search for lower states, in the DFT code (8 atoms): 41 s on 16 vCPUs (AMD EPYC).", "PBEsol states of a free atom in the DFT code (1 atoms): 10 s on 8 vCPUs (AMD EPYC).", "rev-vdW-DF2 single point of a clean slab, with the search for lower states, in the DFT code (8 atoms): 41 s on 16 vCPUs (AMD EPYC).", "rev-vdW-DF2 states of a free atom in the DFT code (1 atoms): 18 s on 8 vCPUs (AMD EPYC).", "RPBE single point of a clean slab, with the search for lower states, in the DFT code (8 atoms): 38 s on 16 vCPUs (AMD EPYC).", "RPBE states of a free atom in the DFT code (1 atoms): 9 s on 8 vCPUs (AMD EPYC)."]}